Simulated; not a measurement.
{"property": "how strain changes a point defect's energies", "host": "β-Ga2O3", "formula": "Ga2O3", "defect": "Os on a site of Ga", "symbol": "Os_Ga", "method": "Plane-wave PAW DFT, in a supercell of 170 sites with one k-point away from Γ, Gaussian smearing of 0.01 eV and no symmetry, at 0 K and without vibrations, dispersion or spin–orbit coupling. Each charge starts from its own lowest site, structure and spin, which a search of many sites, rebonded shapes and random moves had found in r²SCAN and HSE06, without strain. HSE06 relaxed the atoms to 0.005 eV/Å without strain, and to 0.01 at each strain of the series. DD-r²SCAN and r²SCAN each moved the atoms again, without strain. Each method has its own lattice and elastic constants, and its cutoff's middle is 510 eV in HSE06, 570 eV in DD-r²SCAN and 570 eV in r²SCAN. DD-r²SCAN is a dielectric-dependent global hybrid on r²SCAN, whose 26.5% of exact exchange is the inverse of r²SCAN's optical permittivity. G₀W₀ gives only the slope of the host's gap, on r²SCAN's orbitals and lattice and among 4×2×2 k-points, and warned that its gap or screening isn't converged. Each relaxed cell was searched for lower electronic states, with an open shell's net spin held. A strained one starts from the unstrained structure and magnetic order, so another form may come lower under strain. Dipoles come from the stress less the perfect supercell's, averaged over the defect's own symmetry. Charged formation energies have Kumagai and Oba's correction, with r²SCAN's static permittivity and its slope in the strain. Their dipoles take the band edge's own slope, in place of the program's estimated offset.", "known_error": "Against measurements, and as a share of their mean size, HSE06 missed the volumes of 12 dopants in Si, Ge, GaAs and diamond by 20% on average, the pressure shifts of 16 levels in Si, Ge, GaAs and InP by 19%, and the traceless dipoles of 6 defects in Si and diamond by 26%, with every clear sign right. Most of those levels' shifts are largely the band's own. No other host was checked, and so no oxide or nitride.", "definitions": "Strain and stress are positive in tension. The conventional cell's a lies along x and its b in the plane of x and y, and tensors are listed as xx, yy, zz, yz, xz and xy. The elastic dipole is minus the formation energy's slope in the strain, with the atoms' chemical potentials fixed. The relaxation volume is that energy's slope in the pressure, where 1 Å³ is 6.24 meV/GPa. It's the crystal's change of volume at a fixed number of sites. An atom's listed neighbours are only its nearest, and may leave out bonds that are over about a tenth longer. A charged defect's values depend on where its electrons go, and have the Fermi level tied to the valence band's top unless they name the conduction band. Where a strain splits either edge, dipoles and slopes take its mean, while the series takes the highest valence state and the lowest conduction one. Under biaxial strain the crystal is a film on the named plane with a free face, and under uniaxial stress a bar along the named direction with free sides, both by linear elasticity. The values hold only for the printed form and its copies under the host's symmetry. Any form on an unlike site or along an unlike bond wasn't strained, though it can lie close in energy and have slopes of the other sign.", "notes": ["All the methods share a supercell and k-point that needn't have the host's symmetry. Where an unpaired electron has nearly equal orbitals to choose from, that can pick one or turn the dipole."], "host_crystal": {"space_group": "C2/m", "a_b_c_Å": {"HSE06": [12.279, 3.042, 5.808], "DD-r²SCAN": [12.163, 3.017, 5.77], "r²SCAN": [12.256, 3.04, 5.809]}, "β_in_HSE06_degrees": 103.8, "volume_per_atom_Å3": {"HSE06": 10.53, "DD-r²SCAN": 10.28, "r²SCAN": 10.51}, "bulk_modulus_GPa": {"HSE06": 181, "DD-r²SCAN": 197, "r²SCAN": 181}, "elastic_constants_in_HSE06_GPa": {"C11": 246, "C12": 127, "C13": 135, "C15": -19, "C22": 357, "C23": 81, "C25": 14, "C33": 358, "C35": 8, "C44": 52, "C46": 18, "C55": 76, "C66": 99}, "band_gap_eV": {"HSE06": 4.19, "DD-r²SCAN": 5.74, "r²SCAN": 3.02}, "gap_under_pressure_meV_per_GPa": {"HSE06": 46.3, "DD-r²SCAN": 44.7, "r²SCAN": 45.0, "G₀W₀": 53.8}, "dipole_to_add_per_unit_charge_for_the_conduction_band_in_HSE06_eV": [8.4, 7.8, 9.0, 0.0, -0.6, 0.0]}, "states": [{"charge": 2, "net_spin_μB": 3, "structure_in_HSE06": {"point_group_within_0.04_Å": "m", "in_words": "One Os has 6 O at 1.92 to 2.00 Å, and lies on a site of Ga, which in the perfect crystal has 6 neighbours at a mean 2.00 Å. The largest moments, in μB, are 2.09 on Os, 0.17 on O, 0.17 on O and 0.13 on O.", "nearest_atoms_Å": ["Os 0.00 0.00 0.00", "O 0.29 1.47 -1.20", "O 0.29 -1.47 -1.20", "O -1.91 0.00 -0.39", "O 1.88 0.00 0.56", "O -0.17 -1.46 1.35", "O -0.17 1.46 1.35"]}, "Bader_charges_and_volumes_in_HSE06": "Os +2.48 e and 10.5 Å³; the perfect host's Ga +2.01 e and 7.7 Å³; the perfect host's O -1.34 e and 12.4 Å³", "elastic_dipole_eV": {"HSE06": [2.4, 6.0, 5.5, 0.0, 0.6, 0.0], "r²SCAN": [2.2, 6.1, 5.9, 0.0, 0.4, 0.0]}, "relaxation_volume_Å3": {"HSE06": 3.8, "DD-r²SCAN": 4.0, "r²SCAN": 3.8}, "relaxation_volume_with_the_Fermi_level_at_the_conduction_band_Å3": {"HSE06": 18.7, "DD-r²SCAN": 18.3, "r²SCAN": 18.2}, "slopes_of_the_formation_energy": {"meV_per_%_of_biaxial_strain": {"(0 0 1)": {"HSE06": -52, "DD-r²SCAN": -61, "r²SCAN": -46}}, "meV_per_%_of_strain_under_uniaxial_stress": {"[1 0 0]": {"HSE06": 9, "DD-r²SCAN": 7, "r²SCAN": 14}}}}, {"charge": 1, "net_spin_μB": 2, "structure_in_HSE06": {"point_group_within_0.04_Å": "m", "in_words": "One Os has 6 O at 1.96 to 2.06 Å, and lies on a site of Ga, which in the perfect crystal has 6 neighbours at a mean 2.00 Å. The largest moments, in μB, are 1.50 on Os and 0.12 on O.", "nearest_atoms_Å": ["Os 0.00 0.00 0.00", "O -1.92 0.00 -0.40", "O 1.89 0.00 0.58", "O 0.30 1.55 -1.21", "O 0.30 -1.55 -1.21", "O -0.16 -1.56 1.34", "O -0.16 1.56 1.34"]}, "Bader_charges_and_volumes_in_HSE06": "Os +2.11 e and 11.7 Å³", "elastic_dipole_eV": {"HSE06": [2.2, 6.3, 3.4, 0.0, 0.4, 0.0], "DD-r²SCAN": [2.7, 7.3, 4.1, 0.0, 0.5, 0.0], "r²SCAN": [2.2, 6.8, 3.8, 0.0, 0.3, 0.0]}, "relaxation_volume_Å3": {"HSE06": 3.3, "DD-r²SCAN": 3.6, "r²SCAN": 3.5}, "relaxation_volume_with_the_Fermi_level_at_the_conduction_band_Å3": {"HSE06": 10.7, "DD-r²SCAN": 10.7, "r²SCAN": 10.7}, "slopes_of_the_formation_energy": {"meV_per_%_of_biaxial_strain": {"(0 0 1)": {"HSE06": -64, "DD-r²SCAN": -74, "r²SCAN": -66}}, "meV_per_%_of_strain_under_uniaxial_stress": {"[1 0 0]": {"HSE06": 6, "DD-r²SCAN": 6, "r²SCAN": 9}}}}, {"charge": 0, "net_spin_μB": 1, "structure_in_HSE06": {"point_group_within_0.04_Å": "m", "in_words": "One Os has 6 O at 2.01 to 2.10 Å, and lies on a site of Ga, which in the perfect crystal has 6 neighbours at a mean 2.00 Å. The largest moments, in μB, are 0.81 on Os.", "nearest_atoms_Å": ["Os 0.00 0.00 0.00", "O -1.96 0.00 -0.44", "O 1.94 0.00 0.65", "O 0.35 1.60 -1.24", "O 0.35 -1.60 -1.24", "O -0.14 -1.60 1.35", "O -0.14 1.60 1.35"]}, "Bader_charges_and_volumes_in_HSE06": "Os +1.67 e and 13.1 Å³", "elastic_dipole_eV": {"HSE06": [4.0, 7.1, 4.0, 0.0, 1.2, 0.0], "DD-r²SCAN": [4.7, 8.2, 4.9, 0.0, 1.2, 0.0], "r²SCAN": [4.3, 7.8, 4.4, 0.0, 1.2, 0.0]}, "relaxation_volume_Å3": {"HSE06": 4.4, "DD-r²SCAN": 4.7, "r²SCAN": 4.7}, "slopes_of_the_formation_energy": {"meV_per_%_of_biaxial_strain": {"(0 0 1)": {"HSE06": -89, "DD-r²SCAN": -100, "r²SCAN": -96}}, "meV_per_%_of_strain_under_uniaxial_stress": {"[1 0 0]": {"HSE06": -10, "DD-r²SCAN": -12, "r²SCAN": -10}}}}], "levels": [{"transition": "(+2/+1)", "above_the_valence_band_eV": {"HSE06": 1.88, "DD-r²SCAN": 2.5, "r²SCAN": 1.22}, "growth_of_its_distance_from_the_valence_band_meV_per_GPa": {"HSE06": -3, "DD-r²SCAN": -3, "r²SCAN": -2}, "growth_of_its_distance_from_the_conduction_band_meV_per_GPa": {"HSE06": 50, "DD-r²SCAN": 47, "r²SCAN": 47}}, {"transition": "(+1/0)", "above_the_valence_band_eV": {"HSE06": 3.39, "DD-r²SCAN": 4.09, "r²SCAN": 2.65}, "growth_of_its_distance_from_the_valence_band_meV_per_GPa": {"HSE06": 7, "DD-r²SCAN": 7, "r²SCAN": 8}, "growth_of_its_distance_from_the_conduction_band_meV_per_GPa": {"HSE06": 39, "DD-r²SCAN": 38, "r²SCAN": 37}}], "agreement_of_the_methods": "Each of the defect's volumes and slopes has 3 methods. Of the 14 that aren't close to zero, they agree on every sign, and their range is a median 10% of the largest size. They agree on the order of the charges' volumes.", "series_in_HSE06": {"hydrostatic_pressure": {"volume_change_%": [-1.5, 0.0, 1.5], "pressure_GPa": [2.8, 0.0, -2.63], "band_gap_eV": [4.316, 4.19, 4.065], "charge_+2": {"change_in_formation_energy_meV": [68, 0, -67], "the_same_at_the_conduction_band_meV": [319, 0, -318], "mean_distance_from_Os_to_its_6_nearest_O_Å": [1.953, 1.958, 1.963]}, "charge_+1": {"change_in_formation_energy_meV": [57, 0, -55], "the_same_at_the_conduction_band_meV": [183, 0, -180], "mean_distance_from_Os_to_its_6_nearest_O_Å": [1.999, 2.005, 2.011]}, "charge_0": {"change_in_formation_energy_meV": [75, 0, -72], "mean_distance_from_Os_to_its_6_nearest_O_Å": [2.052, 2.059, 2.065]}, "(+2/+1)_above_the_valence_band_eV": [1.865, 1.875, 1.888], "(+1/0)_above_the_valence_band_eV": [3.408, 3.39, 3.373]}, "biaxial_strain_on_(0 0 1)": {"strain_%": [-2.0, -1.0, 0.0, 1.0, 2.0], "stress_GPa": [-7.17, -3.62, 0.0, 3.62, 7.17], "volume_change_per_unit_strain": 1.39, "band_gap_eV": [4.386, 4.293, 4.19, 4.038, 3.861], "rise_of_the_valence_top_beyond_its_mean_slope_meV": [-2, -1, 0, 41, 98], "charge_+2": {"change_in_formation_energy_meV": [91, 51, 0, 26, 81], "the_same_at_the_conduction_band_meV": [483, 257, 0, -278, -577], "mean_distance_from_Os_to_its_6_nearest_O_Å": [1.948, 1.953, 1.958, 1.962, 1.967]}, "charge_+1": {"change_in_formation_energy_meV": [122, 63, 0, -25, -34], "the_same_at_the_conduction_band_meV": [318, 166, 0, -177, -363], "mean_distance_from_Os_to_its_6_nearest_O_Å": [1.994, 1.999, 2.005, 2.01, 2.016]}, "charge_0": {"change_in_formation_energy_meV": [168, 87, 0, -90, -182], "mean_distance_from_Os_to_its_6_nearest_O_Å": [2.046, 2.052, 2.059, 2.065, 2.071]}, "(+2/+1)_above_the_valence_band_eV": [1.906, 1.887, 1.875, 1.824, 1.76], "(+1/0)_above_the_valence_band_eV": [3.437, 3.413, 3.39, 3.325, 3.242]}, "uniaxial_stress_along_[1 0 0]": {"strain_%": [-1.0, 0.0, 1.0], "stress_GPa": [-1.6, 0.0, 1.59], "volume_change_per_unit_strain": 0.39, "band_gap_eV": [4.221, 4.19, 4.157], "charge_+2": {"change_in_formation_energy_meV": [-11, 0, 13], "the_same_at_the_conduction_band_meV": [51, 0, -53], "mean_distance_from_Os_to_its_6_nearest_O_Å": [1.957, 1.958, 1.959]}, "charge_+1": {"change_in_formation_energy_meV": [-7, 0, 9], "the_same_at_the_conduction_band_meV": [24, 0, -24], "mean_distance_from_Os_to_its_6_nearest_O_Å": [2.003, 2.005, 2.006]}, "charge_0": {"change_in_formation_energy_meV": [10, 0, -10], "mean_distance_from_Os_to_its_6_nearest_O_Å": [2.057, 2.059, 2.06]}, "(+2/+1)_above_the_valence_band_eV": [1.879, 1.875, 1.871], "(+1/0)_above_the_valence_band_eV": [3.407, 3.39, 3.372]}}, "run_times": ["HSE06 relaxation and search for lower states of the perfect supercell, in the DFT code (170 atoms): 29 s on one H200.", "HSE06 relaxation and search for lower states, in the DFT code, 3 runs (170 atoms): 33 to 70 s each on one H100.", "HSE06 relaxations and searches for lower states under strain of the perfect supercell, in the DFT code, 2 runs (170 atoms): 53 to 57 s each on one H200.", "HSE06 relaxations and searches for lower states under strain of the perfect supercell, in the DFT code (170 atoms): 91 s on one H100.", "HSE06 relaxations and searches for lower states under strain, in the DFT code, 3 runs (170 atoms): 199 to 441 s each on one H100.", "DD-r²SCAN relaxation and search for lower states of the perfect supercell, in the DFT code (170 atoms): 42 s on one H200.", "DD-r²SCAN relaxation and search for lower states, in the DFT code, 3 runs (170 atoms): 44 to 82 s each on one H100.", "r²SCAN relaxation and search for lower states of the perfect supercell, in the DFT code (170 atoms): 139 s on 8 vCPUs (AMD EPYC).", "r²SCAN relaxation and search for lower states, in the DFT code, 3 runs (170 atoms): 273 to 702 s each on 8 vCPUs (AMD EPYC, Intel Xeon)."]}